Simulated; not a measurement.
{"material": "amorphous As₄₂Ga₈Se₃₉.₅Te₁₀.₅", "family": "chalcogenide glasses", "design": {"Ge": 0, "As": 42, "Sb": 0, "Si": 0, "Ga": 8, "chalcogens": {"Se": 79, "Te": 21}}, "nominal_atomic_percent": {"As": 42, "Ga": 8, "Se": 39.5, "Te": 10.5}, "method": "One small cell of this glass, which a learned potential quenched from the melt. r²SCAN-D3 in the DFT code relaxed the atoms without spin, in a cell whose volume the potential had set, and HSE06 was run on the result. A gap lies between a cell's highest filled and lowest empty levels at Γ. The gap without tail states leaves about four orbitals per hundred atoms out of each band. The formation energy is from the elements' crystals, with no correction. The quench is many orders of magnitude faster than any real melt's, and the glass has no hydrogen or pores, so a deposited film may be denser or lighter. This composition may crystallise or unmix when it is really melted. In tests r²SCAN-D3 lowered the potential's resting cells by 20 to 75 meV/atom, so the potential's structures are approximate.", "check_against_measurements": "None of these values has been checked against measurements.", "atoms_in_the_cell": {"As": 34, "Ga": 6, "Se": 32, "Te": 9}, "shows_crystalline_order": false, "formation_energy_ev_per_atom": -0.08, "r2scan_gap_ev": 0.169, "r2scan_gap_without_tail_states_ev": 1.545, "hse06_gap_ev": 0.29, "hse06_gap_without_tail_states_ev": 1.968, "relaxation": {"converged": true, "steps": 15, "energy_change_ev": -1.783, "largest_force_left_ev_per_angstrom": 0.048}, "structure_from_the_learned_potential": {"cubic_cell_side_angstrom": 13.394, "positions_angstrom": {"As": [[9.777, 2.447, 5.777], [4.425, 5.187, 4.349], [11.944, 4.907, 12.842], [12.466, 1.436, 10.165], [6.738, 7.483, 3.099], [5.731, 10.799, 11.561], [4.759, 8.329, 0.225], [12.76, 8.159, 5.412], [9.084, 5.336, 7.441], [13.162, 10.023, 12.848], [1.78, 2.948, 5.407], [6.76, 0.517, 10.53], [6.797, 5.363, 8.468], [2.971, 4.431, 7.041], [6.407, 12.865, 12.781], [4.136, 0.511, 13.13], [8.946, 7.43, 6.113], [5.722, 5.359, 2.247], [4.744, 2.665, 7.07], [4.9, 9.08, 2.59], [0.749, 11.555, 2.502], [0.032, 5.019, 1.519], [1.089, 3.935, 8.646], [1.925, 11.001, 7.292], [12.044, 3.888, 3.331], [9.454, 2.93, 0.659], [8.077, 11.416, 4.81], [3.056, 8.893, 6.613], [1.568, 12.131, 10.899], [8.88, 8.531, 8.337], [12.406, 6.69, 8.535], [1.934, 4.222, 11.0], [7.908, 9.564, 11.532], [10.041, 6.568, 9.347]], "Ga": [[5.172, 3.491, 11.124], [8.495, 1.152, 4.009], [8.22, 9.728, 1.232], [9.227, 2.772, 10.106], [10.71, 7.051, 1.983], [11.193, 12.487, 5.147]], "Se": [[13.104, 7.229, 2.282], [2.816, 10.596, 9.497], [12.34, 5.882, 6.257], [12.702, 11.254, 10.813], [10.337, 6.683, 13.031], [9.648, 12.497, 3.201], [9.449, 1.414, 12.13], [7.463, 4.449, 10.689], [6.007, 3.556, 5.152], [3.929, 11.009, 5.907], [9.283, 10.974, 12.893], [3.931, 5.419, 10.399], [12.2, 11.568, 1.075], [3.33, 1.141, 5.855], [9.982, 5.051, 3.187], [9.652, 11.433, 6.636], [13.202, 11.247, 4.719], [7.195, 7.82, 13.312], [2.689, 3.825, 3.341], [6.308, 10.944, 2.098], [1.347, 0.525, 2.455], [6.721, 7.695, 9.135], [11.831, 1.265, 5.914], [6.72, 13.36, 5.172], [7.614, 2.181, 2.022], [4.796, 2.807, 0.005], [3.884, 6.207, 0.963], [2.039, 10.875, 12.927], [11.451, 3.561, 9.599], [1.748, 7.955, 4.822], [9.7, 8.994, 2.929], [1.026, 1.55, 8.714]], "Te": [[8.449, 1.546, 7.91], [12.554, 9.214, 7.838], [6.633, 11.65, 9.268], [11.602, 1.801, 1.786], [6.357, 7.594, 5.682], [0.464, 6.315, 11.642], [3.856, 0.02, 2.34], [4.317, 1.304, 9.873], [0.319, 1.912, 12.424]]}}, "structure_relaxed_by_dft": {"cubic_cell_side_angstrom": 13.394, "positions_angstrom": {"As": [[9.637, 2.444, 5.813], [4.342, 5.25, 4.528], [11.983, 5.237, 12.603], [12.103, 1.474, 10.398], [6.786, 7.559, 3.051], [5.418, 10.995, 11.853], [4.884, 8.214, 0.145], [12.822, 7.99, 5.177], [9.057, 5.243, 7.436], [13.268, 10.055, 12.939], [1.62, 2.939, 5.51], [6.573, 0.578, 10.511], [6.789, 5.336, 8.429], [2.807, 4.38, 7.185], [6.312, 13.064, 12.862], [4.029, 0.677, 13.199], [9.04, 7.402, 6.154], [5.694, 5.397, 2.466], [4.596, 2.602, 7.171], [4.971, 9.113, 2.433], [0.824, 11.555, 2.768], [0.189, 5.26, 1.18], [0.995, 3.874, 8.752], [2.121, 10.26, 7.83], [12.216, 4.132, 2.966], [9.533, 3.013, 0.43], [7.958, 11.435, 4.585], [3.108, 8.328, 6.682], [2.403, 11.332, 11.137], [8.906, 8.524, 8.361], [12.392, 6.599, 8.369], [1.958, 4.559, 10.996], [7.552, 9.761, 11.374], [10.042, 6.51, 9.307]], "Ga": [[5.069, 3.645, 11.231], [8.437, 1.233, 3.998], [8.328, 9.686, 1.052], [9.051, 2.676, 9.985], [10.893, 7.33, 1.767], [11.093, 12.497, 5.102]], "Se": [[13.299, 7.457, 2.003], [2.891, 9.297, 9.926], [12.566, 5.719, 6.104], [13.35, 11.454, 10.942], [10.584, 7.156, 12.79], [9.599, 12.595, 3.143], [9.351, 1.36, 12.038], [7.399, 4.436, 10.664], [5.906, 3.586, 5.245], [4.088, 10.53, 6.471], [9.265, 10.886, 12.566], [3.998, 5.674, 10.474], [12.326, 11.452, 1.283], [3.107, 1.081, 6.059], [10.158, 5.268, 2.875], [9.491, 11.371, 6.491], [13.147, 11.268, 4.909], [7.278, 7.767, 13.179], [2.549, 3.95, 3.538], [6.4, 10.952, 1.81], [1.381, 0.551, 2.773], [6.704, 7.688, 9.041], [11.727, 1.336, 5.66], [6.521, 13.387, 4.811], [7.81, 2.316, 1.902], [4.711, 2.974, 0.097], [3.987, 6.136, 0.904], [2.249, 10.432, 13.365], [11.268, 3.582, 9.639], [1.815, 8.094, 4.695], [9.792, 9.13, 2.826], [0.864, 1.529, 9.228]], "Te": [[8.284, 1.386, 7.855], [12.402, 9.091, 7.553], [6.257, 11.629, 9.404], [11.749, 1.843, 1.468], [6.522, 7.828, 5.645], [0.467, 6.652, 11.402], [3.891, 0.201, 2.454], [4.154, 1.465, 10.007], [0.081, 1.952, 12.641]]}}, "run_times": ["a learned potential's quench at 0.5 K/ps in LAMMPS, 4 melts to a run, 4 runs (400 atoms): 4,724 to 5,536 s each on 4 vCPUs (AMD EPYC, Intel Xeon).", "a learned potential's quench of 6 small cells in LAMMPS (81 atoms): 201 s on 4 vCPUs (Intel Xeon).", "r²SCAN-D3 relaxation, 6 runs (79 to 81 atoms): 133 to 401 s each on 16 vCPUs (AMD EPYC, Intel Xeon).", "r²SCAN-D3 single point, 6 runs (79 to 81 atoms): 10 to 28 s each on 16 vCPUs (AMD EPYC, Intel Xeon).", "HSE06 single point, 6 runs (79 to 81 atoms): 30 to 56 s each on 16 vCPUs (AMD EPYC, Intel Xeon)."]}